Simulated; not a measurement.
{"material": "Fm-3m Yb(100) on I4₁/amd TiO₂(112)", "family": "metals on semiconductors and insulators", "design": {"substrate": "TiO2 I4_1/amd", "film": "Yb", "fit": 1}, "method": "One abrupt interface between two stoichiometric slabs in vacuum, at 0 K, with the film strained to the substrate. Indices are on the axes of each space group's standard setting. Each crystal was relaxed beforehand in r²SCAN+rVV10 in VASP. The learned potential PET-MAD ranked its faces and endings, and with D3 chose the arrangement, and but for magnetic metals and some other magnets set the film's thinning and inner displacements and each slab's far face, which DFT holds as they are. r²SCAN+rVV10 in our DFT code (PAW, 480 eV, dipole correction) relaxed up to 6 Å on each side of the interface, and the same atoms of each slab alone, for up to three pairs of endings. The values are those of the pair with the highest work of separation less the cost of its two cuts, which is the potential's less what the bare slabs gain in DFT. Band edges are those of the unstrained bulk crystals in HSE06, plus any spin–orbit shift from r²SCAN in VASP, lined up by the atoms' potentials in each slab's middle, and followed to the interface along any field there.", "check_against_measurements": {"summary": "The barriers were compared with published measurements on 249 pairs, whatever face was measured and with a pair's two barriers related by its measured gap, and were 0.45 eV off for electrons and 0.53 for holes (root mean square), with the largest misses on wide gaps. Their differences between two substrates under one metal beat predicting none, though for electrons only narrowly without the gaps of over 5 eV, but those between two metals on one substrate didn't: they were 0.44 eV off against 0.38, though 70% of those measured at 0.2 eV or more had the right sign. The works were compared with those of 62 pairs, mostly from liquid drops on ceramics or glass and then raised by 28% (the median by which the solid metals' calculated surface energies exceed their liquids' measured surface tensions), and were 0.76 J/m² too high on average, most of all on nitrides, SiC and diamond, and their differences were worse than predicting none (1.04 against 0.54 J/m²). The dipole is unchecked. Where two metals' barriers were calculated to differ by 0.65 eV or more, the measured difference was typically a third of that, so a ranking of metals is the calculation's, and may not hold in real contacts. The 25 electron barriers that were calculated at 0.6 eV or less, with 1.5 eV or more for holes, were 0.5 eV too low on average. About a fifth of the library was added after this comparison: most of its magnets, ordered alloys and semimetals, every crystal of over 24 atoms, and those with Pr, Nd or a noble gas. Eleven electron barriers with those metals, seven of them Cr's, were then 0.77 eV off, or 0.43 without Cr on BN, which was 2.2 eV too low. Three more were stopped unfinished.", "properties": {"electron barrier": {"bar": "missed, with an error in a change of substrate of 0.63 eV, against a bar of 0.40 and 1.31 for predicting no change", "least_change_taken_as_resolved": "0.65 eV"}, "hole barrier": {"bar": "missed, with an error in a change of substrate of 0.80 eV, against a bar of 0.40 and 1.71 for predicting no change", "least_change_taken_as_resolved": "0.8 eV"}}, "failed": {"a barrier's change between two metals on one substrate": "an error of 0.44 eV, against a bar of 0.40 and 0.38 for predicting no change", "work of separation": "an error in a change of 1.04 J/m², against a bar of 0.45 and 0.54 for predicting no change"}}, "warnings": ["Nothing tests how far the two crystals would react in time, or whether this interface could be grown. Other faces, endings or oxygen contents can give very different values."], "caution": "Some of these results are doubtful; see the notes after them.", "substrate": {"formula": "TiO2", "space_group": "I4_1/amd", "lattice_lengths_A": [3.785, 3.785, 9.516], "face": "(112)", "cells_in_the_ending": 1, "outer_planes_before_relaxing": "O₂, Ti₂ at 1.0 Å, O₂ at 1.9 Å, O₂ at 2.3 Å", "on_the_relaxed_bare_face": "each element's outermost atom lies at a depth of 0.0 Å for O and 1.0 Å for Ti", "hse06_gap_eV": 3.59, "r2scan_rvv10_gap_without_spin_orbit_coupling_eV": 2.48, "spin_orbit_coupling_included": false, "bare_ionisation_energy_eV": 8.77, "bare_electron_affinity_eV": 5.17}, "film": {"formula": "Yb", "space_group": "Fm-3m", "lattice_lengths_A": [5.35, 5.35, 5.35], "face": "(100)", "cells_in_the_ending": 1, "outer_planes_before_relaxing": "Yb, Yb at 2.7 Å", "note": "The lattice lengths are the unstrained crystal's, and the bare levels the strained film's.", "bare_work_function_eV": 2.72}, "fit": "2 cells of Yb(100) on 1 of TiO₂(112), with [010] along [1-10], in 29.2 Å² and 58 atoms; the film is strained by +2.1% and +0.1% in the plane and −1.7% along its normal", "values": {"electron_barrier_eV": 0.17, "hole_barrier_eV": 3.42, "work_of_separation_J_per_m2": 2.1, "shortest_distance_across_A": 2.21, "interface_dipole_eV": -2.62}, "standard_errors": {"electron_barrier_eV": 0.2, "hole_barrier_eV": 0.2, "interface_dipole_eV": 0.2}, "definitions": {"electron_barrier_eV": "The substrate's conduction edge less the Fermi level.", "hole_barrier_eV": "The Fermi level less the substrate's valence edge.", "work_of_separation_J_per_m2": "The energy to part the interface into two relaxed slabs, with the film still strained.", "shortest_distance_across_A": "The shortest distance between an atom of the substrate and one of the film.", "interface_dipole_eV": "How far joining raises the film's levels against the substrate's, from where a common vacuum level puts them.", "standard_errors": "Rough allowances for tied endings, a field in a slab, charge in r²SCAN's bands or a semimetal's gap on the k-mesh. They aren't statistical, and leave out the method's own error."}, "search": ["the learned potential PET-MAD, with D3's dispersion, relaxed 32 placings, and has a work of separation of 2.03 J/m² for this one", "TiO₂ ends, before relaxing and in one cell of its face, in O₂, Ti₂ at 1.0 Å, O₂ at 1.9 Å, O₂ at 2.3 Å", "the potential has no spin, and was given Ca in place of Yb"], "other_endings": [], "bonding": "shortest distance across 2.21 Å (Yb–O, the film's atom first); contacts within 1.17 times their covalent radii and 0.7 Å of both atoms' shortest: Yb–O 13.7 per nm² at 2.21–2.32 Å", "structure": {"cell_A": [[5.353, 0.0, 0.0], [0.0, 5.459, 0.0], [0.0, 0.0, 44.8]], "symbols": "O O Ti Ti O O O O Ti Ti O O O O Ti Ti O O O O Ti Ti O O O O Ti Ti O O O O Ti Ti O O O O Ti Ti O O O O Ti Ti O O Yb Yb Yb Yb Yb Yb Yb Yb Yb Yb", "substrate_atoms": 48, "positions_from_the_learned_potential_A": [[4.09, 4.95, 6.85], [5.28, 2.22, 6.85], [4.23, 1.0, 7.83], [5.14, 3.73, 7.83], [0.07, 0.15, 8.83], [3.95, 2.88, 8.83], [1.33, 3.52, 9.09], [2.68, 0.79, 9.09], [1.42, 5.18, 10.11], [2.59, 2.45, 10.11], [2.69, 4.19, 11.08], [1.33, 1.46, 11.08], [3.99, 2.12, 11.46], [0.02, 4.85, 11.46], [4.01, 3.83, 12.43], [5.35, 1.1, 12.43], [5.35, 2.83, 13.4], [4.01, 0.1, 13.4], [1.34, 0.79, 13.79], [2.68, 3.52, 13.79], [1.34, 2.52, 14.76], [2.68, 5.25, 14.76], [2.68, 1.52, 15.73], [1.34, 4.25, 15.73], [4.01, 4.94, 16.12], [5.35, 2.21, 16.12], [4.01, 1.21, 17.09], [5.35, 3.94, 17.09], [5.35, 0.21, 18.06], [4.01, 2.94, 18.06], [1.34, 3.62, 18.45], [2.68, 0.9, 18.45], [1.34, 5.35, 19.42], [2.68, 2.62, 19.42], [2.77, 4.37, 20.35], [1.24, 1.64, 20.35], [3.96, 2.22, 20.88], [0.05, 4.95, 20.88], [4.02, 3.96, 21.75], [5.35, 1.23, 21.75], [5.1, 2.83, 23.04], [4.26, 0.1, 23.03], [1.58, 1.08, 22.87], [2.42, 3.81, 22.86], [1.36, 2.74, 23.94], [2.65, 0.01, 23.94], [2.11, 1.44, 25.24], [1.92, 4.17, 25.24], [0.68, 0.12, 37.95], [0.67, 2.85, 35.18], [0.67, 0.12, 32.36], [0.66, 2.85, 29.52], [0.77, 0.13, 26.55], [3.36, 2.85, 37.95], [3.35, 0.12, 35.18], [3.35, 2.85, 32.36], [3.36, 0.12, 29.52], [3.27, 2.86, 26.54]], "relaxed_positions_A": [[4.09, 4.95, 6.85], [5.28, 2.22, 6.85], [4.23, 1.0, 7.83], [5.14, 3.73, 7.83], [0.07, 0.15, 8.83], [3.95, 2.88, 8.83], [1.33, 3.52, 9.09], [2.68, 0.79, 9.09], [1.42, 5.18, 10.11], [2.59, 2.45, 10.11], [2.69, 4.19, 11.08], [1.33, 1.46, 11.08], [3.99, 2.12, 11.46], [0.02, 4.85, 11.46], [4.01, 3.83, 12.43], [5.35, 1.1, 12.43], [5.35, 2.83, 13.4], [4.01, 0.1, 13.4], [1.34, 0.79, 13.79], [2.68, 3.52, 13.79], [1.34, 2.52, 14.76], [2.68, 5.25, 14.76], [2.68, 1.52, 15.73], [1.34, 4.25, 15.73], [4.01, 4.94, 16.12], [5.35, 2.21, 16.12], [4.01, 1.21, 17.09], [5.35, 3.94, 17.09], [5.35, 0.21, 18.06], [4.01, 2.94, 18.06], [1.34, 3.62, 18.45], [2.68, 0.9, 18.45], [1.34, 5.35, 19.42], [2.68, 2.62, 19.42], [2.71, 4.36, 20.4], [1.31, 1.63, 20.4], [3.98, 2.26, 20.84], [0.03, 4.99, 20.84], [4.02, 3.99, 21.73], [5.35, 1.26, 21.73], [5.23, 2.92, 22.92], [4.14, 0.19, 22.92], [1.41, 0.93, 23.04], [2.6, 3.66, 23.04], [1.37, 2.69, 24.01], [2.64, -0.04, 24.0], [2.18, 1.43, 25.31], [1.84, 4.16, 25.31], [0.68, 0.13, 37.38], [0.68, 2.86, 34.61], [0.68, 0.14, 31.78], [0.65, 2.87, 29.3], [0.79, 0.13, 26.63], [3.36, 2.86, 37.38], [3.35, 0.13, 34.61], [3.35, 2.87, 31.78], [3.37, 0.14, 29.3], [3.24, 2.86, 26.63]], "largest_force_eV_per_A": 0.025}, "notes_on_the_results": {"known_limit": "Against measurements of liquid metals on crystals with a gap, this method's works of separation did worse than predicting no change. They are those of ideal, clean faces, and can be many times the measured ones, above all on diamond, SiC and nitrides. Our DFT code often warns that a k-mesh, which is shifted off Γ, lacks the crystal's symmetry. For 107 bulk crystals with that warning, the HSE06 gaps were within 0.1 eV of VASP's. Its effect on the slabs is untested. ", "warnings": ["The Fermi level has reached r²SCAN's own conduction band, whose carriers hold it back, so the barriers are less sure. The edges are read just behind the relaxed atoms."]}, "run_times": ["structure search with the learned potential PET-MAD and D3 (58 atoms): 130 s on 16 vCPUs (AMD EPYC).", "r²SCAN+rVV10 potentials and edges of a bulk crystal in our DFT code (6 atoms): 7 s on 16 vCPUs (Intel Xeon).", "HSE06 band edges of a bulk crystal in our DFT code (6 atoms): 8 s on 16 vCPUs (AMD EPYC).", "r²SCAN+rVV10 relaxation of a slab in our DFT code, 2 runs (10 to 58 atoms): 110 to 3,009 s each on 16 vCPUs (Intel Xeon).", "r²SCAN+rVV10 single point of a slab in our DFT code, 2 runs (10 to 58 atoms): 71 to 727 s each on 16 vCPUs (Intel Xeon).", "r²SCAN+rVV10 relaxation of a slab in our DFT code (48 atoms): 68 s on 16 vCPUs (Intel Xeon).", "r²SCAN+rVV10 single point of a slab in our DFT code (48 atoms): 46 s on 16 vCPUs (Intel Xeon)."]}